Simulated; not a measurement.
{"series": "Wet etching of SiH(SiH₃)₂–H by water", "what_changes": "the number of explicit waters", "about": "These values are gathered from the members' own records, and the series may have further members that aren't given here. A pair of members is compared in the methods that have both. The methods disagree on it if two put it in opposite orders, each by more than any stated margin, and it's otherwise too close to tell if one is within that margin. Signs are counted likewise. A percentage is null where the mean size is within the margin. Agreement between methods doesn't show that they're right.", "quantities": [{"quantity": "the free-energy barrier at 25 °C, in kJ/mol, as the largest rise from the separate reactants, their complex or an intermediate", "methods_and_checks": ["Each cluster is a free molecule, whose name gives the bond that breaks after a dash, or as atoms 1 and 2 of its SMILES, and one step's rate isn't a film's etch rate. The functionals' values are def2-TZVPD single points by PySCF 2.15.1, in SMD water unless another continuum is named, on B3LYP-D4's structures, which a learned potential proposed, and with B3LYP-D4's vibrations. Any CCSD(T) is Psi4 1.11's DLPNO, with MP2's correction to the basis limit and ωB97M-V's solvation. The separate reactants are the cluster alone, and the etchant with its waters, each at 1 mol/L but for water, which is pure. Every method's barrier is along the path whose top is the lowest found by ωB97M-V, though it may start from a minimum beside that path, and every method's highest free energy is on that same path, which needn't be the lowest by the other methods. These calculations missed their check against measurements. ωB97M-V's barriers are 13 kJ/mol (17%) off on average for molecules in water, and order 49 of 53 clearly different pairs rightly, but its differences are about as far off as the measured ones are large. Against films' etch rates it's 27 kJ/mol (30%) off for Si, Ge and their compounds, and 44 (54%) too low for metals' oxides. It orders only 24 of 35 clear pairs of films rightly, and wrongly makes nitride faster than silica in dilute HF, and Ge slower than Si in H₂O₂."], "members": [{"member": "no further water molecules", "note": "Direct.", "ωB97M-V": 179.6, "PBE0-D3(BJ)": 172.9, "r²SCAN-D4": 167.6, "LC-ωPBE-D3(BJ)": 184.0, "CCSD(T)": 192.8, "ωB97M-V in C-PCM": 177.8}, {"member": "1 further water molecule", "note": "Direct.", "ωB97M-V": 164.4, "PBE0-D3(BJ)": 152.5, "r²SCAN-D4": 143.3, "LC-ωPBE-D3(BJ)": 167.8, "CCSD(T)": 176.9, "ωB97M-V in C-PCM": 166.7}, {"member": "2 further water molecules", "note": "Direct.", "ωB97M-V": 145.8, "PBE0-D3(BJ)": 130.4, "r²SCAN-D4": 119.9, "LC-ωPBE-D3(BJ)": 148.6, "CCSD(T)": 159.7, "ωB97M-V in C-PCM": 151.7}, {"member": "3 further water molecules", "note": "Associative.", "ωB97M-V": 127.8, "PBE0-D3(BJ)": 118.0, "r²SCAN-D4": 110.8, "LC-ωPBE-D3(BJ)": 125.9, "CCSD(T)": 145.0, "ωB97M-V in C-PCM": 137.3}, {"member": "4 further water molecules", "note": "Associative.", "ωB97M-V": 123.9, "PBE0-D3(BJ)": 111.8, "r²SCAN-D4": 105.2, "LC-ωPBE-D3(BJ)": 121.9, "CCSD(T)": 141.4, "ωB97M-V in C-PCM": 136.2}, {"member": "6 further water molecules", "note": "Associative.", "ωB97M-V": 115.8, "PBE0-D3(BJ)": 99.5, "r²SCAN-D4": 94.5, "LC-ωPBE-D3(BJ)": 109.6, "ωB97M-V in C-PCM": 121.0}], "agreement": {"margin": 4.0, "all methods": {"on_each_member's_sign": {"agree": 6, "disagree": 0}, "on_each_pair's_order": {"agree": 14, "disagree": 0, "too_close_to_tell": 1}}, "PBE0-D3(BJ) against ωB97M-V": {"on_each_member's_sign": {"agree": 6, "disagree": 0}, "on_each_pair's_order": {"agree": 14, "disagree": 0, "too_close_to_tell": 1}, "mean_difference": -12.0, "mean_absolute_difference_as_percent_of_the_mean_size": 8.4, "mean_absolute_difference_in_changes_between_members_as_percent_of_their_mean_size": 14.2}, "r²SCAN-D4 against ωB97M-V": {"on_each_member's_sign": {"agree": 6, "disagree": 0}, "on_each_pair's_order": {"agree": 14, "disagree": 0, "too_close_to_tell": 1}, "mean_difference": -19.3, "mean_absolute_difference_as_percent_of_the_mean_size": 13.5, "mean_absolute_difference_in_changes_between_members_as_percent_of_their_mean_size": 18.5}, "LC-ωPBE-D3(BJ) against ωB97M-V": {"on_each_member's_sign": {"agree": 6, "disagree": 0}, "on_each_pair's_order": {"agree": 14, "disagree": 0, "too_close_to_tell": 1}, "mean_difference": 0.0833, "mean_absolute_difference_as_percent_of_the_mean_size": 2.4, "mean_absolute_difference_in_changes_between_members_as_percent_of_their_mean_size": 16.1}, "ωB97M-V in C-PCM against ωB97M-V": {"on_each_member's_sign": {"agree": 6, "disagree": 0}, "on_each_pair's_order": {"agree": 14, "disagree": 0, "too_close_to_tell": 1}, "mean_difference": 5.57, "mean_absolute_difference_as_percent_of_the_mean_size": 4.3, "mean_absolute_difference_in_changes_between_members_as_percent_of_their_mean_size": 20.2}, "CCSD(T) against ωB97M-V": {"on_each_member's_sign": {"agree": 5, "disagree": 0}, "on_each_pair's_order": {"agree": 9, "disagree": 0, "too_close_to_tell": 1}, "mean_difference": 14.9, "mean_absolute_difference_as_percent_of_the_mean_size": 10.0, "mean_absolute_difference_in_changes_between_members_as_percent_of_their_mean_size": 9.5}}}, {"quantity": "the path's highest free energy above the separate reactants at 25 °C, in kJ/mol", "methods_and_checks": ["Each cluster is a free molecule, whose name gives the bond that breaks after a dash, or as atoms 1 and 2 of its SMILES, and one step's rate isn't a film's etch rate. The functionals' values are def2-TZVPD single points by PySCF 2.15.1, in SMD water unless another continuum is named, on B3LYP-D4's structures, which a learned potential proposed, and with B3LYP-D4's vibrations. Any CCSD(T) is Psi4 1.11's DLPNO, with MP2's correction to the basis limit and ωB97M-V's solvation. The separate reactants are the cluster alone, and the etchant with its waters, each at 1 mol/L but for water, which is pure. Every method's barrier is along the path whose top is the lowest found by ωB97M-V, though it may start from a minimum beside that path, and every method's highest free energy is on that same path, which needn't be the lowest by the other methods. These calculations missed their check against measurements. ωB97M-V's barriers are 13 kJ/mol (17%) off on average for molecules in water, and order 49 of 53 clearly different pairs rightly, but its differences are about as far off as the measured ones are large. Against films' etch rates it's 27 kJ/mol (30%) off for Si, Ge and their compounds, and 44 (54%) too low for metals' oxides. It orders only 24 of 35 clear pairs of films rightly, and wrongly makes nitride faster than silica in dilute HF, and Ge slower than Si in H₂O₂."], "members": [{"member": "no further water molecules", "ωB97M-V": 179.6, "PBE0-D3(BJ)": 172.9, "r²SCAN-D4": 167.6, "LC-ωPBE-D3(BJ)": 184.0, "CCSD(T)": 192.8, "ωB97M-V in C-PCM": 177.8}, {"member": "1 further water molecule", "ωB97M-V": 164.4, "PBE0-D3(BJ)": 152.5, "r²SCAN-D4": 143.3, "LC-ωPBE-D3(BJ)": 167.8, "CCSD(T)": 176.9, "ωB97M-V in C-PCM": 166.7}, {"member": "2 further water molecules", "ωB97M-V": 145.8, "PBE0-D3(BJ)": 130.4, "r²SCAN-D4": 119.9, "LC-ωPBE-D3(BJ)": 148.6, "CCSD(T)": 159.7, "ωB97M-V in C-PCM": 151.7}, {"member": "3 further water molecules", "ωB97M-V": 127.8, "PBE0-D3(BJ)": 118.0, "r²SCAN-D4": 110.8, "LC-ωPBE-D3(BJ)": 125.9, "CCSD(T)": 145.0, "ωB97M-V in C-PCM": 137.3}, {"member": "4 further water molecules", "ωB97M-V": 123.9, "PBE0-D3(BJ)": 111.8, "r²SCAN-D4": 105.2, "LC-ωPBE-D3(BJ)": 121.9, "CCSD(T)": 141.4, "ωB97M-V in C-PCM": 136.2}, {"member": "6 further water molecules", "ωB97M-V": 115.8, "PBE0-D3(BJ)": 99.5, "r²SCAN-D4": 94.5, "LC-ωPBE-D3(BJ)": 109.6, "ωB97M-V in C-PCM": 121.0}], "agreement": {"margin": 4.0, "all methods": {"on_each_member's_sign": {"agree": 6, "disagree": 0}, "on_each_pair's_order": {"agree": 14, "disagree": 0, "too_close_to_tell": 1}}, "PBE0-D3(BJ) against ωB97M-V": {"on_each_member's_sign": {"agree": 6, "disagree": 0}, "on_each_pair's_order": {"agree": 14, "disagree": 0, "too_close_to_tell": 1}, "mean_difference": -12.0, "mean_absolute_difference_as_percent_of_the_mean_size": 8.4, "mean_absolute_difference_in_changes_between_members_as_percent_of_their_mean_size": 14.2}, "r²SCAN-D4 against ωB97M-V": {"on_each_member's_sign": {"agree": 6, "disagree": 0}, "on_each_pair's_order": {"agree": 14, "disagree": 0, "too_close_to_tell": 1}, "mean_difference": -19.3, "mean_absolute_difference_as_percent_of_the_mean_size": 13.5, "mean_absolute_difference_in_changes_between_members_as_percent_of_their_mean_size": 18.5}, "LC-ωPBE-D3(BJ) against ωB97M-V": {"on_each_member's_sign": {"agree": 6, "disagree": 0}, "on_each_pair's_order": {"agree": 14, "disagree": 0, "too_close_to_tell": 1}, "mean_difference": 0.0833, "mean_absolute_difference_as_percent_of_the_mean_size": 2.4, "mean_absolute_difference_in_changes_between_members_as_percent_of_their_mean_size": 16.1}, "ωB97M-V in C-PCM against ωB97M-V": {"on_each_member's_sign": {"agree": 6, "disagree": 0}, "on_each_pair's_order": {"agree": 14, "disagree": 0, "too_close_to_tell": 1}, "mean_difference": 5.57, "mean_absolute_difference_as_percent_of_the_mean_size": 4.3, "mean_absolute_difference_in_changes_between_members_as_percent_of_their_mean_size": 20.2}, "CCSD(T) against ωB97M-V": {"on_each_member's_sign": {"agree": 5, "disagree": 0}, "on_each_pair's_order": {"agree": 9, "disagree": 0, "too_close_to_tell": 1}, "mean_difference": 14.9, "mean_absolute_difference_as_percent_of_the_mean_size": 10.0, "mean_absolute_difference_in_changes_between_members_as_percent_of_their_mean_size": 9.5}}}]}